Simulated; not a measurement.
{"formula": "Ba6AsTe2At3", "space_group": "C2/m", "property": "Bader charges", "method": {"name": "r²SCAN+rVV10, with Bader's analysis of the density", "program": "our DFT code", "known_error": "In our tests on over 100 crystals, our DFT code's and VASP's mean charges of an element differed by 0.01 e in the median, and by about 0.3 e at most, in perchlorates, where our DFT code's match a calculation with all the electrons."}, "notes": ["A Bader charge is not an oxidation state: in a salt it's usually smaller, and in an alloy it also counts how the atoms share the space.", "Our own script averages the atoms' charges, and gives any maximum of the density on a bond between two like atoms of a non-metal or metalloid to those atoms.", "Electrons between the atoms, as in an electride, count as an atom's unless the density has a maximum there.", "The values leave out spin–orbit coupling.", "The remaining notes are on the crystal's structure and ground state.", "Nearly all the compounds of At from which the hull is built are copies of like elements' compounds, so a missing competing phase is likelier than usual.", "Spin–orbit coupling, left out unless a result names it, is strong in At. In our r²SCAN tests it raised four astatides' formation energies by 0.2 eV per At atom, lowered KAtF₄'s by as much, and narrowed the astatides' gaps by up to 0.9 eV."], "structure": {"cell": {"a": 8.552, "b": 14.781, "c": 8.696, "beta": 109.08}, "sites": [["Ba", "4i", 0.2423, 0, 0.7794], ["Ba", "8j", 0.2301, 0.1583, 0.2161], ["As", "2a", 0, 0, 0], ["Te", "4g", 0, 0.3342, 0], ["At", "2d", 0, 0.5, 0.5], ["At", "4h", 0, 0.173, 0.5]], "relaxed_in": "r²SCAN+rVV10", "starting_structure": "a guess, made by putting other elements into another crystal's structure, with its cell estimated from like compounds, by learned potentials and a fit to DFT's volumes"}, "values": {"mean_charges_e": {"Ba": 1.28, "As": -1.98, "Te": -1.52, "At": -0.88}, "mean_basin_volumes_Å3": {"Ba": 31.1, "As": 48.4, "Te": 54.7, "At": 58.3}}, "ground_state": {"method": "r²SCAN+rVV10", "program": "our DFT code", "energy_above_hull_meV_per_atom": 0, "magnetic_order": "none"}, "run_times": {"this_property": ["Our DFT code, r²SCAN+rVV10 single point with Bader charges (12 atoms, 192 k-points): 53 s on 16 vCPUs (Intel Xeon)."]}}